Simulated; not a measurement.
{"series": "The 180° wall on (100), in PbTiO₃ with about 17% of its Ti replaced, in arrangement 1", "what_changes": "the guests", "about": "These values are gathered from the members' own records, and the series may have further members that aren't given here. A pair of members is compared in the methods that have both. The methods disagree on it if two put it in opposite orders, each by more than any stated margin, and it's otherwise too close to tell if one is within that margin. Signs are counted likewise. A percentage is null where the mean size is within the margin. Agreement between methods doesn't show that they're right.", "quantities": [{"quantity": "the wall's energy, in mJ/m²", "methods_and_checks": ["Plane-wave PAW DFT at 0 K in the DFT code. The structures are r²SCAN+rVV10's, and the other methods are single points on those. No directly measured wall energy was found to check these against."], "members": [{"member": "Hf", "r²SCAN+rVV10": 160.0, "r²SCAN": 162.0, "PBEsol": 148.0, "LDA": 164.0, "HSE06": 174.0}, {"member": "Zr", "note": "As those two cells relaxed, 1 of their 72 rows moved by over a third of a reversal, so the walls aren't all flat.", "r²SCAN+rVV10": 177.0, "r²SCAN": 179.0, "PBEsol": 164.0, "LDA": 179.0, "HSE06": 193.0}], "agreement": {"margin": 10.0, "all methods": {"on_each_member's_sign": {"agree": 2, "disagree": 0}, "on_each_pair's_order": {"agree": 1, "disagree": 0}}, "r²SCAN against r²SCAN+rVV10": {"on_each_member's_sign": {"agree": 2, "disagree": 0}, "on_each_pair's_order": {"agree": 1, "disagree": 0}, "mean_difference": 2.0, "mean_absolute_difference_as_percent_of_the_mean_size": 1.2, "mean_absolute_difference_in_changes_between_members_as_percent_of_their_mean_size": 0.0}, "PBEsol against r²SCAN+rVV10": {"on_each_member's_sign": {"agree": 2, "disagree": 0}, "on_each_pair's_order": {"agree": 1, "disagree": 0}, "mean_difference": -12.5, "mean_absolute_difference_as_percent_of_the_mean_size": 7.4, "mean_absolute_difference_in_changes_between_members_as_percent_of_their_mean_size": 5.9}, "LDA against r²SCAN+rVV10": {"on_each_member's_sign": {"agree": 2, "disagree": 0}, "on_each_pair's_order": {"agree": 1, "disagree": 0}, "mean_difference": 3.0, "mean_absolute_difference_as_percent_of_the_mean_size": 1.8, "mean_absolute_difference_in_changes_between_members_as_percent_of_their_mean_size": 11.8}, "HSE06 against r²SCAN+rVV10": {"on_each_member's_sign": {"agree": 2, "disagree": 0}, "on_each_pair's_order": {"agree": 1, "disagree": 0}, "mean_difference": 15.0, "mean_absolute_difference_as_percent_of_the_mean_size": 8.9, "mean_absolute_difference_in_changes_between_members_as_percent_of_their_mean_size": 11.8}}}, {"quantity": "the mean barrier to one step of the wall, in mJ/m²", "methods_and_checks": ["Plane-wave PAW DFT at 0 K in the DFT code. The structures are r²SCAN+rVV10's, and the other methods are single points on those. These barriers are for a periodic cell, and none has been checked against a measurement. In AlN eight defects' effects on one changed by 100% of their mean size, on average, in a cell of twice the area. The wall was held flat, so that all the rows of atoms in one plane reverse together. A wall that moves row by row meets lower barriers."], "members": [{"member": "Hf", "r²SCAN+rVV10": 66.0, "r²SCAN": 68.0, "PBEsol": 65.0, "LDA": 72.0, "HSE06": 78.0}, {"member": "Zr", "note": "As those two cells relaxed, 1 of their 72 rows moved by over a third of a reversal, so the walls aren't all flat.", "r²SCAN+rVV10": 81.0, "r²SCAN": 84.0, "PBEsol": 81.0, "LDA": 88.0, "HSE06": 96.0}], "agreement": {"margin": 10.0, "all methods": {"on_each_member's_sign": {"agree": 2, "disagree": 0}, "on_each_pair's_order": {"agree": 1, "disagree": 0}}, "r²SCAN against r²SCAN+rVV10": {"on_each_member's_sign": {"agree": 2, "disagree": 0}, "on_each_pair's_order": {"agree": 1, "disagree": 0}, "mean_difference": 2.5, "mean_absolute_difference_as_percent_of_the_mean_size": 3.4, "mean_absolute_difference_in_changes_between_members_as_percent_of_their_mean_size": 6.7}, "PBEsol against r²SCAN+rVV10": {"on_each_member's_sign": {"agree": 2, "disagree": 0}, "on_each_pair's_order": {"agree": 1, "disagree": 0}, "mean_difference": -0.5, "mean_absolute_difference_as_percent_of_the_mean_size": 0.7, "mean_absolute_difference_in_changes_between_members_as_percent_of_their_mean_size": 6.7}, "LDA against r²SCAN+rVV10": {"on_each_member's_sign": {"agree": 2, "disagree": 0}, "on_each_pair's_order": {"agree": 1, "disagree": 0}, "mean_difference": 6.5, "mean_absolute_difference_as_percent_of_the_mean_size": 8.8, "mean_absolute_difference_in_changes_between_members_as_percent_of_their_mean_size": 6.7}, "HSE06 against r²SCAN+rVV10": {"on_each_member's_sign": {"agree": 2, "disagree": 0}, "on_each_pair's_order": {"agree": 1, "disagree": 0}, "mean_difference": 13.5, "mean_absolute_difference_as_percent_of_the_mean_size": 18.4, "mean_absolute_difference_in_changes_between_members_as_percent_of_their_mean_size": 20.0}}}]}